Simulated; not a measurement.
{"reaction": "SiH3N(CH3)2 + PH3 → CH3N(CH3)SiH2PH2 + H2", "what": "Protolysis in the gas: the PH2 of PH3 takes the place of H on Si, and that leaves with its H.", "about": "One reaction of two uncharged molecules in the gas. The first is a precursor for atomic layer or chemical vapour deposition, a fragment of one or the product of its earlier exchanges, and the other a co-reactant, etchant, by-product or radical that it may meet. Such reactions run where doses overlap, and are only analogues of those on a surface. The reaction was listed by rule, so the same pair may react faster in another way, and its molecules may never have been made. Each is taken as a monomer, though some, such as BH3 and many of Al's, dimerise. Formulas show which atoms are joined, and no multiple bonds.", "method": {"program": "PySCF 2.15.1, in Gaussian basis sets with density fitting. Elements beyond Kr have scalar-relativistic core potentials, and lighter ones no relativity.", "search": "The learned potential OrbMol-v2 searched each molecule's shapes, conformers and spins. It sought the path from random guesses with the bonds half made, and by drawing the free molecules together, and followed each saddle down on both sides. Isomers of one complex are taken to interconvert freely.", "structures": "The lowest few forms of each molecule and the lowest path's saddles were relaxed in ωB97X-D3(BJ), in def2-TZVP with def2-SVP on C and H. So were that path's intermediates, and the reactants' complex and the deepest one where the potential binds them by over 34 kJ/mol, in one whole spin. That functional also gave the harmonic vibrations (by finite differences), the dipoles, the Mayer bond orders and the Hirshfeld charges, whose free atoms are spherical, spin-restricted Hartree–Fock ones.", "energies": "Single points on those structures in def2-TZVPD, with no counterpoise correction. ωB97M-V is the main method, and each molecule has the spin that is lowest in it. Open shells are unrestricted, and so is a singlet saddle, pair's complex or molecule with a partly filled d shell, where ωB97X-D3(BJ) finds that lower. Those states were tested for stability only in that functional, from which the others start. The d⁰ molecules of Cr, Ru and Os were tested too, unless a doubt says otherwise, but are taken as open shells only where all four functionals prefer that by 8 kJ/mol or more, since exact exchange favours it. Other singlet molecules are restricted and untested. r²SCAN has no exact exchange, and usually puts barriers too low. Spin–orbit coupling is left out, but for the levels of free O, OH and halogen atoms, which are from separate first-order PBE0 runs in our DFT code.", "CCSD(T)": "On restricted Hartree–Fock orbitals with a frozen core, in def2-TZVPP, plus MP2's change on going to def2-QZVPP. It isn't extrapolated to a complete basis. Transition metals' outer s and p shells, and the d shells of Ga to Br and In to I, are correlated in these valence bases with no counterpoise correction, which overbinds their saddles and complexes (by up to 26 kJ/mol, or 39%, in a few tests in MP2).", "thermal_terms": "Ideal gases at 1 bar, of rigid rotors with unscaled harmonic vibrations, each in one conformer. The entropy of modes under about 100 cm⁻¹ is damped by Grimme's formula. All the methods share these terms.", "rates": "Transition-state theory from the free reactants over each saddle, with Eckart's tunnelling. That is in series with their meeting, as hard spheres 5 Å across, and with the products' parting, by detailed balance with such a meeting (or for a single product, with its falling apart at kT/h). They're forward rates, in the limit of high pressure, with any complex in a steady state. An error of 10 kJ/mol changes one eightfold at 300 °C. The shared entropies' error can be tenfold too, and isn't in the spread."}, "known_errors": ["Against measurements on small molecules, ωB97M-V missed three of our five marks. Its reaction enthalpies are off by 7 kJ/mol on average (8%) in 27 cases with no transition metal, which passed, and by 20 (24%) in 14 with one, which missed. Its 16 rates of abstraction are off threefold on average, which passed. Its 12 other rates are off twentyfold, and their changes between like cases by 106%, which missed. The worst are its only two of transition metals: Ti(NMe2)4 with NH3 is ten million times too slow, for no known reason, and Fe(CO)4 with H2, which changes spin, 20,000 times too fast. Its 20 activation energies are off by 7 kJ/mol (42%), which missed. In that order CCSD(T), which lacks that Ti case, is off by 6%, 16%, elevenfold, eightfold and 21%. Four more cases have no calculated rate. Nearly all the rates are of silanes and germanes, and none is of Mo, W, Ru, Rh or Ir, nor of an exchange between centres, a silylation, an addition to an oxo or a transfer of O.", "In 47 random cases with a rate, most of them small, a separate search from other random starts gave one over ten times higher in 1 (2%), by 300,000 times, and over ten times lower in 2.", "DFT refines only the potential's lowest saddle for a stage, unless that fails. "], "molecules": {"SiH3N(CH3)2": {"spin": "singlet", "reacting_bonds": ["Si–H 1.49 Å, order 0.95"], "charges_e": ["Si +0.34"], "dipole_D": 1.06, "symmetry_number": 1}, "PH3": {"spin": "singlet", "reacting_bonds": ["H–P 1.42 Å, order 0.98"], "dipole_D": 0.72, "symmetry_number": 3}, "CH3N(CH3)SiH2PH2": {"spin": "singlet", "reacting_bonds": ["Si–P 2.25 Å, order 1.05"], "charges_e": ["Si +0.30"], "dipole_D": 1.88, "symmetry_number": 1}, "H2": {"spin": "singlet", "reacting_bonds": ["H–H 0.76 Å, order 1.00"], "dipole_D": 0.0, "symmetry_number": 2}}, "reaction_enthalpy_at_298_K_kJ_mol": {"ωB97M-V": -10.2, "PW6B95-D3(BJ)": -14.1, "PBE0-D3(BJ)": -18.9, "r²SCAN-D4": -20.1, "CCSD(T)": -12.0, "range": "9.9 kJ/mol, 66% of their mean size", "signs": "agree"}, "of_which_zero_point_kJ_mol": -9.7, "reaction_entropy_at_298_K_J_mol_K": -35.6, "ωB97M-V_reaction_free_energy_at_1_bar_kJ_mol": {"100 °C": 3.3, "200 °C": 6.7, "300 °C": 9.8, "400 °C": 12.6}, "paths": [{"whole_spin": "singlet", "tries": 144, "path": "The lowest found. A lower one may exist.", "stages": [{"saddle_between": "the reactants' complex and the products' complex, by descents on the potential, whose saddle is like this one", "imaginary_mode_cm-1": "1188i", "enthalpy_over_the_free_reactants_at_298_K_kJ_mol": {"ωB97M-V": 217.1, "PW6B95-D3(BJ)": 198.7, "PBE0-D3(BJ)": 183.6, "r²SCAN-D4": 180.3, "CCSD(T)": 221.0, "range": "40.7 kJ/mol, 20% of their mean size", "signs": "agree"}, "of_which_zero_point_kJ_mol": 5.0, "entropy_at_298_K_J_mol_K": -166.4, "parting": ["Si–H 1.67 Å, order 0.50", "H–P 1.79 Å, order 0.39"], "forming": ["Si–P 2.45 Å, order 0.66", "H–H 1.05 Å, order 0.37"], "other_bonds_between_the_two": ["Si–H 1.76 Å, order 0.17"], "charge_on_the_first_reactants_atoms_e": 0.0, "structure_Å": "C 0.00 0.00 0.00; H 0.42 1.00 0.21; H -0.52 -0.35 0.91; H 0.85 -0.68 -0.20; N -0.92 0.04 -1.12; C -0.30 0.49 -2.35; H 0.53 -0.17 -2.65; H -1.04 0.51 -3.17; H 0.11 1.52 -2.24; Si -2.58 -0.40 -1.00; H -2.58 -0.70 0.45; H -3.58 -1.73 -1.15; H -2.94 -0.10 -2.41; P -4.70 0.73 -0.49; H -5.64 0.48 -1.53; H -5.37 0.04 0.55; H -4.24 -0.96 -0.91"}]}], "rates": {"°C": [100, 200, 300, 400], "log10_rate_constant_cm3_per_molecule_and_s": {"ωB97M-V": [-45.0, -38.6, -34.4, -31.4], "PW6B95-D3(BJ)": [-42.5, -36.6, -32.7, -30.0], "PBE0-D3(BJ)": [-40.4, -34.9, -31.4, -28.8], "r²SCAN-D4": [-39.9, -34.6, -31.1, -28.5], "CCSD(T)": [-45.6, -39.1, -34.8, -31.7], "range": [5.7, 4.5, 3.7, 3.2]}, "ωB97M-V_log10_chance_per_collision": [-35.7, -29.4, -25.2, -22.2], "ωB97M-V_limited_at_300_°C_by": "a saddle", "ωB97M-V_tunnelling_factor_at_the_highest_saddle": [2.9, 1.8, 1.5, 1.3]}, "run_times": ["search over shapes, conformers and spins, with the learned potential OrbMol-v2, 4 runs (2 to 15 atoms): 12 to 35 s each on 4 vCPUs (AMD EPYC, Intel Xeon).", "ωB97X-D3(BJ) relaxations and vibrations, and single points in four functionals, in PySCF, 3 runs (2 to 13 atoms): 8 to 245 s each on 4 vCPUs (AMD EPYC).", "ωB97X-D3(BJ) relaxations and vibrations, and single points in four functionals, in PySCF (15 atoms): 516 s on 8 vCPUs (AMD EPYC).", "search for a reaction's path, with the learned potential OrbMol-v2, 2 runs (17 atoms): 560 to 600 s each on 16 vCPUs (AMD EPYC).", "ωB97X-D3(BJ) saddle search and vibrations, and single points in four functionals, in PySCF (17 atoms): 693 s on 8 vCPUs (AMD EPYC).", "CCSD(T) in a triple-zeta basis, and MP2 in that and a quadruple-zeta one, in PySCF, 2 runs (15 to 17 atoms): 679 to 1,300 s each on 16 vCPUs (AMD EPYC).", "CCSD(T) in a triple-zeta basis, and MP2 in that and a quadruple-zeta one, in PySCF (13 atoms): 349 s on 8 vCPUs (AMD EPYC).", "CCSD(T) in a triple-zeta basis, and MP2 in that and a quadruple-zeta one, in PySCF, 2 runs (2 to 4 atoms): 4 to 7 s each on 4 vCPUs (AMD EPYC)."]}